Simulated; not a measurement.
{"film": "amorphous In–Zn oxide (In:Zn = 2:1)", "defect": "one H in an oxygen vacancy", "series": "Single H atoms in oxygen vacancies in amorphous In–Zn oxide (In:Zn = 2:1), from site to site", "method": "Plane-wave PAW DFT in our DFT code, at the one k-point (¼, ¼, ¼) and at the film's own fixed lattice. r²SCAN found the structures, with the middle of a smooth cutoff at 330 eV in the searches and then at 540 eV. HSE06, DD-PBE0 and HISS are single points at those structures, at 510 eV. DD-PBE0 has 1/ε∞ = 0.246 of exact exchange, by the film's calculated ε∞, and HISS is a double range-separated hybrid. An even number of electrons was relaxed without spin, and then tested for a lower magnetic state in r²SCAN, but in the hybrids only at saddles with a narrow gap. \"HSE06, relaxed\" is no single point, but has each structure converged again in HSE06. At each charge DFT relaxed starting structures about the site, and for a full shell that stayed there a learned potential proposed more. The lowest form at the site was taken, which needn't be the lowest in the cell. Where hops were searched, it then settled, step by step, into any lower minimum that it reaches with its electrons kept, either over less than 0.2 eV or, if that minimum is no hop away, by a way no higher than its lowest hop. Values are for the settled form unless they say otherwise. Only forms with the H on metal were searched, and a hydroxyl beside trapped electrons may lie lower. Further electrons count as the defect's if a metal within 4.2 Å of the H has a good share of them, so their trap may be a new bond beside it. Some starts at −1 moved metals or an O by 1 to 3 Å to make room for one, and how fast such a form arises is unknown. The learned potential followed up only the first round of those starts, and only where that gave a new or lower form. A hop moves an O or H by over 1.5 Å to another site, or changes what an H is bonded to. It keeps any trapped electrons at every minimum and saddle on its way, and in r²SCAN has a barrier back of at least 0.15 eV. Its barrier is r²SCAN's highest saddle over the start, with no zero-point energy or correction for images. Where it has several, those within 0.1 eV of that one were tested too, and some lower ones, as where its prefactor is large. Its rate adds the waiting time over any of them that lengthens the wait by a quarter or more in some method. An untested one may still be the slowest. A rate is along that one way, and counts no time in any minimum but the start. A hop's end may fall further. A single hop may be undone, so these aren't the activation energies of diffusion. Climbing-image nudged elastic bands (NEBs) ran towards the likeliest neighbouring minima. A saddle was sought at each hump, and any that converged was relaxed down both sides, until saddles, or NEBs with no hump, joined the two ends, or a few rounds had run. The lowest hops found are given, with each sort of end in turn. Rates are from harmonic transition-state theory with quantum modes and no thermal expansion, times Skodje and Truhlar's tunnelling factor for a parabolic barrier. A prefactor is one saddle's rate divided by exp(−barrier/kT), so it includes the zero-point energy, which the barrier leaves out. Every method's rate has r²SCAN's prefactor, in which any other mode within 15 cm⁻¹ of zero counts as 15. The modes are the whole cell's, at the lower cutoff. Structures and charges are r²SCAN's. In, Ga and Zn count as bonded to O within 2.65, 2.35 and 2.5 Å, and to H within 2.45, 2.2 and 2.25. A bond to O is broken or made if it passes that by 0.15 Å on both sides. Coordinates are in Å from the O, the vacant site, the H or the middle of two H.", "film's_making": "The film is modelled by 8 cubic, periodic and stoichiometric cells of 168 atoms, with no surface and no hydrogen of their own. A learned potential cooled each from a melt, at 30 K/ps from 1,900 to 700 K, at no pressure. Most compositions were cooled more slowly, but those like this one then tend to crystallise. r²SCAN relaxed the cells to zero pressure, though a cube keeps a shear stress of about 1 GPa, and aged them: it put a vacancy (neutral, and +2) or a proton at each O, or a hydride beside each metal atom, relaxed, undid that and relaxed again, and kept any form that was over 0.04 eV lower with no O–O or metal–metal bond. A wider search can still find lower ones. A sputtered or ALD film isn't made so, and its structure may differ.", "known_errors": "At 34 sites r²SCAN's search was repeated with twice the effort and another seed. Of their 50 lowest barriers, 37 stayed within 0.05 eV. The rest moved by a median of 24%, and three several-fold, mostly as the defect began in another form. At the full cutoff and with opposite finite differences, 12 hops' r²SCAN prefactors moved by 0.08 of a decade (root mean square; 20%), but the harmonic approximation itself wasn't tested. Converged again in cells eight times as large, in r²SCAN at the lower cutoff, 61 barriers moved by 0.10 eV (root mean square; 12% of their mean), and most where the defect rearranges the film widely. Nine more had saddles whose filled level lay over r²SCAN's conduction edge or within 0.3 eV of it, and at least four of those ionised. Even with their electrons kept at the defect, the nine fell by 25% on average (17% in HSE06 at those structures), and two by over 75%. At the same structures, 31 r²SCAN barriers differed in VASP by 0.05 eV (root mean square; 6%). Against the RPA at the same structures, 36 barriers of defects with H were on average 12% lower in r²SCAN, and 7 to 8% in HSE06 and DD-PBE0, while HISS's scattered by 12%. For 24 of bare vacancies, the root mean square difference was 5% in HSE06 and DD-PBE0, 10% in r²SCAN and 14% in HISS.", "lab_check": "We found no measured barrier or rate that is known to be this defect's, so these values are unchecked. Models of films' anneals and transistors' drift that were built on like calculations have missed their tests against measurements.", "cell": {"atoms": "In48 Zn24 O96", "side_Å": 13.0, "film's_density_g/cm³": 6.48}, "site": "cell 2, site 93 (In4), an O that was chosen at random, apart from its cell's others", "charges": [{"charge": "+1", "start": {"vacant_O_site_in_the_perfect_film": {"its_metals_(and_how_many_O_each_has)": "In at 2.13 Å (6 O), In at 2.17 Å (5 O), In at 2.18 Å (5 O), In at 2.24 Å (5 O)", "Bader_charge_e": -1.29, "electron's_potential_energy_over_the_mean_at_O_eV": 0.03}, "hydrogen_is": "H on metal", "hydrogen": [{"nearest_O_Å": 2.445, "its_metals": "In at 1.84 Å (5 O), In at 2.17 Å (4 O)", "Bader_charge_e": -0.46}]}, "search": "36 relaxations at neighbouring places, 6 NEBs and 10 saddles", "ionising": "It can give electrons to the conduction band, as it becomes a hydroxyl. In r²SCAN the lowest such way found has its top 0.96 eV over the start. That is only an upper bound, and has no rate, since the band lies well over its true edge at this k-point.", "hops": [{"hop": "H moves among the metals", "saddles_on_the_way": 1, "H_moves_Å": [3.32], "film's_change": {"furthest_move": "O by 1.05 Å", "move_over_0.5_Å": "3 O and 1 In", "bonds_broken": "3 In–O", "bonds_made": "1 In–O"}, "saddle": {"its_unstable_mode_moves_most": "H", "hydrogen": [{"nearest_O_Å": 2.3, "its_metals": "In at 1.99 Å (4 O), In at 2.21 Å (5 O), In at 2.22 Å (5 O)", "Bader_charge_e": -0.47}], "atoms_within_3.5_Å_of_the_moving_H_xyz": "H 0.00 0.00 0.00; In 1.84 -0.66 -0.39; In 0.32 1.23 1.81; In -1.00 -0.04 -1.98; O 1.58 -0.36 1.63; O -2.36 0.60 -0.52; O -0.32 2.07 -1.51; O 1.10 -0.23 -2.35; In -2.99 -0.72 0.83; In -2.04 2.67 -0.33; O -1.18 2.70 1.70; O -1.13 0.29 3.21; O -1.63 -2.16 -2.09", "imaginary_wavenumber_cm⁻¹": 147}, "end": {"hydrogen_is": "H on metal", "hydrogen": [{"nearest_O_Å": 2.591, "its_metals": "In at 1.86 Å (4 O), In at 2.04 Å (5 O)", "Bader_charge_e": -0.43}]}, "end_over_the_start_eV": {"r²SCAN": 0.4, "HSE06": 0.3, "DD-PBE0": 0.31, "HISS": 0.17, "HSE06, relaxed": 0.29}, "barrier_eV": {"r²SCAN": 0.67, "HSE06": 0.55, "DD-PBE0": 0.56, "HISS": 0.45, "HSE06, relaxed": 0.55}, "barrier's_range_across_methods": {"eV": 0.22, "percent_of_their_mean": 40}, "zero-point_change_eV": 0.02, "rates": {"100 °C": {"prefactor_THz": 3.6, "log10_of_the_rate_per_second": {"r²SCAN": 3.5, "HSE06": 5.1, "DD-PBE0": 5.0, "HISS": 6.5, "HSE06, relaxed": 5.1}, "range_in_decades": 3.0, "H's_rate_over_D's": 1.3}, "250 °C": {"prefactor_THz": 4.0, "log10_of_the_rate_per_second": {"r²SCAN": 6.1, "HSE06": 7.3, "DD-PBE0": 7.2, "HISS": 8.3, "HSE06, relaxed": 7.3}, "range_in_decades": 2.2, "H's_rate_over_D's": 1.2}, "400 °C": {"prefactor_THz": 4.1, "log10_of_the_rate_per_second": {"r²SCAN": 7.6, "HSE06": 8.5, "DD-PBE0": 8.4, "HISS": 9.3, "HSE06, relaxed": 8.5}, "range_in_decades": 1.7, "H's_rate_over_D's": 1.2}}}, {"hop": "from H on metal to a hydroxyl", "saddles_on_the_way": 1, "H_moves_Å": [2.07], "film's_change": {"furthest_move": "O by 1.50 Å", "move_over_0.5_Å": "1 O and 1 In", "bonds_broken": "3 In–O", "bonds_made": "1 In–O and 1 Zn–O"}, "saddle": {"its_unstable_mode_moves_most": "H", "hydrogen": [{"nearest_O_Å": 1.341, "next_O_Å": 2.75, "between_those_O_Å": 3.59, "nearest_O's_metals": "In at 2.09 Å (4 O), In at 2.20 Å (5 O), In at 2.38 Å (6 O)", "its_metals": "In at 1.96 Å (4 O), In at 2.34 Å (4 O)", "Bader_charge_e": 0.0}], "atoms_within_3.5_Å_of_the_moving_H_xyz": "H 0.00 0.00 0.00; O 0.66 1.11 -0.36; In -1.12 -1.42 0.76; In 0.09 0.51 -2.29; In 2.41 0.26 0.67; O -2.64 0.19 0.75; In -1.56 2.18 0.69; O 0.07 -1.03 2.66; O -2.06 1.76 -1.35; O -1.59 -0.66 -2.57; O -0.17 -3.26 0.57; O -0.59 2.23 2.54", "imaginary_wavenumber_cm⁻¹": 1261}, "end": {"hydrogen_is": "a hydroxyl", "hydrogen": [{"nearest_O_Å": 0.971, "next_O_Å": 2.57, "between_those_O_Å": 3.51, "nearest_O's_metals": "In at 2.18 Å (5 O), In at 2.27 Å (6 O), In at 2.37 Å (4 O)", "Bader_charge_e": 0.54}], "trapped_electrons": {"of_the_highest_filled_level": "In with 4 O has 16% (and gains 0.54 e), In with 4 O has 16% (and gains 0.46 e)", "closest_of_those_metals": "In–In at 2.90 Å, against 3.65 in the perfect film"}}, "end_over_the_start_eV": {"r²SCAN": -0.43, "HSE06": -0.5, "DD-PBE0": -0.49, "HISS": -0.33, "HSE06, relaxed": -0.51}, "barrier_eV": {"r²SCAN": 1.08, "HSE06": 1.17, "DD-PBE0": 1.19, "HISS": 1.47, "HSE06, relaxed": 1.15}, "barrier's_range_across_methods": {"eV": 0.39, "percent_of_their_mean": 32}, "zero-point_change_eV": -0.09, "rates": {"100 °C": {"prefactor_THz": 1600.0, "log10_of_the_rate_per_second": {"HSE06": -0.6, "DD-PBE0": -0.9, "HISS": -4.6, "HSE06, relaxed": -0.3}, "range_in_decades": 4.3, "H's_rate_over_D's": 3.7}, "250 °C": {"prefactor_THz": 480.0, "log10_of_the_rate_per_second": {"HSE06": 3.4, "DD-PBE0": 3.2, "HISS": 0.6, "HSE06, relaxed": 3.6}, "range_in_decades": 3.1, "H's_rate_over_D's": 2.1}, "400 °C": {"prefactor_THz": 310.0, "log10_of_the_rate_per_second": {"HSE06": 5.8, "DD-PBE0": 5.6, "HISS": 3.5, "HSE06, relaxed": 5.9}, "range_in_decades": 2.4, "H's_rate_over_D's": 1.7}}, "notes": ["At the saddle, in r²SCAN, the highest filled level lies over the conduction edge or within 0.3 eV of it, so in a larger cell the band may take its electrons."]}]}], "note_on_the_runs": "A run of rough relaxations has up to four, with the time of all and the steps of the longest.", "run_times": ["rough r²SCAN relaxations of a search, in our DFT code, 9 runs (168 atoms): 493 to 734 s each on 4 vCPUs (AMD EPYC).", "rough r²SCAN bands, with their saddles and descents, in our DFT code, 6 runs (168 atoms): 402 to 1,658 s each on 8 vCPUs (AMD EPYC).", "r²SCAN saddle search and single point, in our DFT code, 3 runs (168 atoms): 191 to 203 s each on 8 vCPUs (AMD EPYC).", "single points in HSE06, DD-PBE0, HISS, with the search for lower states, in our DFT code, 4 runs (168 atoms): 37 to 104 s each on one H200.", "HSE06 saddle search and single point, in our DFT code, 2 runs (168 atoms): 30 to 33 s each on one H200.", "r²SCAN relaxation and single point, in our DFT code, 2 runs (168 atoms): 162 to 216 s each on 8 vCPUs (AMD EPYC).", "HSE06 relaxation and single point, in our DFT code, 2 runs (168 atoms): 29 to 32 s each on one H200.", "the whole cell's rough r²SCAN force constants, by finite differences, in our DFT code, 3 runs (168 atoms): 196 to 242 s each on one H200."]}